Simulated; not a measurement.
{"material": "P6₃mc CdS(11-20) on P4₂/mnm RuIn₃(100)", "family": "junctions of semiconductors and insulators", "design": {"substrate": "RuIn3", "film": "CdS", "fit": 1}, "method": "One abrupt interface between two stoichiometric slabs in vacuum, at 0 K, with the film strained to the substrate. Indices are on the axes of each space group's standard setting. Each crystal was relaxed beforehand in r²SCAN+rVV10 in VASP. The learned potential PET-MAD ranked its faces and endings, and with D3 chose the arrangement, and but for magnetic metals and some other magnets set the film's thinning and inner displacements and each slab's far face, which DFT holds as they are. r²SCAN+rVV10 in our DFT code (PAW, 480 eV, dipole correction) relaxed up to 6 Å on each side of the interface, and the same atoms of each slab alone, for up to three pairs of endings. The values are those of the pair with the highest work of separation less the cost of its two cuts, which is the potential's less what the bare slabs gain in DFT. Band edges are those of the unstrained bulk crystals in HSE06, plus any spin–orbit shift from r²SCAN in VASP, lined up by the atoms' potentials in each slab's middle, and followed to the interface along any field there.", "check_against_measurements": {"summary": "The valence offsets were compared with published measurements on 103 pairs, whatever face was measured, and the conduction offsets on 40, many of them derived from measured gaps. They were 0.91 and 0.93 eV off (root mean square). Half of the valence offsets were within 0.38 eV, but 19 missed by over 1 eV, and the worst by 3.9 eV. Sorted afterwards, those with a face that is said to be made neutral by a partly filled plane, or with a warning of a field, did no better than predicting no change, and those with a gap of over 6 eV were about 1.2 eV off. The work and the dipole are unchecked. About a fifth of the library was added after this comparison: most of its magnets, ordered alloys and semimetals, every crystal of over 24 atoms, and those with Pr, Nd or a noble gas.", "properties": {"valence offset": {"bar": "missed, with a mean error in a change of 0.92 eV, against a bar of 0.35 and 1.76 for predicting no change", "least_change_taken_as_resolved": "0.95 eV"}, "conduction offset": {"bar": "missed, with a mean error in a change of 0.70 eV, against a bar of 0.35 and 1.42 for predicting no change", "least_change_taken_as_resolved": "0.95 eV"}}}, "warnings": ["Nothing tests how far the two crystals would react in time, or whether this interface could be grown. Other faces, endings or oxygen contents can give very different values."], "caution": "Some of these results are doubtful; see the notes after them.", "substrate": {"formula": "RuIn3", "space_group": "P4_2/mnm", "lattice_lengths_A": [7.008, 7.008, 7.279], "face": "(100)", "cells_in_the_ending": 1, "outer_planes_before_relaxing": "In, RuIn₂ at 1.1 Å, RuIn₂ at 2.4 Å (the cut goes through a plane of In₂, and leaves it partly filled, with In)", "on_the_relaxed_bare_face": "each element's outermost atom lies at a depth of 0.0 Å for In and 1.2 Å for Ru", "hse06_gap_eV": 0.56, "r2scan_rvv10_gap_without_spin_orbit_coupling_eV": 0.38, "spin_orbit_coupling_included": true, "bare_ionisation_energy_eV": 4.58, "bare_electron_affinity_eV": 4.02}, "film": {"formula": "CdS", "space_group": "P6_3mc", "lattice_lengths_A": [4.149, 4.149, 6.761], "face": "(11-20)", "cells_in_the_ending": 1, "outer_planes_before_relaxing": "Cd₂S₂, Cd₂S₂ at 2.1 Å", "on_the_relaxed_bare_face": "each element's outermost atom lies at a depth of 0.0 Å for S and 0.6 Å for Cd", "note": "The lattice lengths are the unstrained crystal's, and the bare levels the strained film's.", "hse06_gap_eV": 2.19, "r2scan_rvv10_gap_without_spin_orbit_coupling_eV": 1.59, "spin_orbit_coupling_included": true, "bare_ionisation_energy_eV": 6.71, "bare_electron_affinity_eV": 4.52}, "fit": "1 cell of CdS(11-20) on 1 of RuIn₃(100), with [0001] along [010], in 51.0 Å² and 92 atoms; the film is strained by +3.6% and +1.3% in the plane and −2.6% along its normal", "values": {"valence_offset_eV": -1.8, "conduction_offset_eV": -0.16, "work_of_separation_J_per_m2": 1.14, "shortest_distance_across_A": 2.52, "interface_dipole_eV": 0.34, "alignment": "staggered (type II), with the lower conduction edge in CdS and the higher valence edge in RuIn₃"}, "standard_errors": {"valence_offset_eV": 0.2, "conduction_offset_eV": 0.2, "interface_dipole_eV": 0.2}, "definitions": {"valence_offset_eV": "The film's valence edge less the substrate's.", "conduction_offset_eV": "The film's conduction edge less the substrate's.", "work_of_separation_J_per_m2": "The energy to part the interface into two relaxed slabs, with the film still strained.", "shortest_distance_across_A": "The shortest distance between an atom of the substrate and one of the film.", "interface_dipole_eV": "How far joining raises the film's levels against the substrate's, from where a common vacuum level puts them.", "standard_errors": "Rough allowances for tied endings, a field in a slab, charge in r²SCAN's bands or a semimetal's gap on the k-mesh. They aren't statistical, and leave out the method's own error."}, "search": ["the learned potential PET-MAD, with D3's dispersion, relaxed 32 placings, and has a work of separation of 1.22 J/m² for this one", "RuIn₃ ends, before relaxing and in one cell of its face, in In, RuIn₂ at 1.1 Å, RuIn₂ at 2.4 Å (the cut goes through a plane of In₂, and leaves it partly filled, with In)", "CdS ends, before relaxing and in one cell of its face, in Cd₂S₂, Cd₂S₂ at 2.1 Å"], "other_endings": [], "bonding": "shortest distance across 2.52 Å (S–Ru, the film's atom first); contacts within 1.17 times their covalent radii and 0.7 Å of both atoms' shortest: S–Ru 2.0 per nm² at 2.52 Å, S–In 5.9 per nm² at 2.60–2.76 Å, Cd–Ru 3.9 per nm² at 2.71–2.80 Å, Cd–In 7.8 per nm² at 2.92–3.22 Å", "structure": {"cell_A": [[7.008, 0.0, 0.0], [0.0, 7.279, 0.0], [0.0, 0.0, 56.0]], "symbols": "In In In Ru Ru In In In In In In Ru Ru In In In In In In Ru Ru In In In In In In Ru Ru In In In In In In Ru Ru In In In In In In Ru Ru In In In In In In Ru Ru In In In Cd Cd S S Cd Cd S S Cd Cd S S Cd Cd S S Cd Cd S S Cd Cd S S Cd Cd S S Cd Cd S S Cd Cd S S", "substrate_atoms": 56, "positions_from_the_learned_potential_A": [[6.76, 3.64, 7.08], [2.44, 1.85, 8.23], [2.44, 5.42, 8.23], [4.46, 3.64, 8.35], [1.14, 7.28, 9.64], [5.97, 5.62, 9.35], [5.97, 1.66, 9.35], [3.54, 7.28, 10.66], [3.5, 3.64, 10.69], [1.05, 1.76, 11.72], [1.06, 5.52, 11.72], [5.92, 0.0, 11.76], [2.41, 3.64, 13.06], [4.59, 5.36, 13.06], [4.59, 1.92, 13.06], [0.0, 3.64, 14.15], [0.0, 0.0, 14.15], [2.42, 1.92, 15.24], [2.42, 5.36, 15.24], [4.6, 3.64, 15.24], [1.09, 0.0, 16.56], [5.92, 5.56, 16.57], [5.92, 1.72, 16.57], [3.5, 0.0, 17.65], [3.5, 3.64, 17.65], [1.09, 1.72, 18.74], [1.09, 5.56, 18.74], [5.92, 0.0, 18.75], [2.41, 3.64, 20.07], [4.59, 5.36, 20.07], [4.59, 1.92, 20.07], [0.0, 3.64, 21.16], [0.0, 0.0, 21.16], [2.42, 1.92, 22.25], [2.42, 5.36, 22.25], [4.6, 3.64, 22.25], [1.09, 0.0, 23.57], [5.92, 5.56, 23.57], [5.92, 1.72, 23.57], [3.5, 0.0, 24.66], [3.5, 3.64, 24.66], [1.09, 1.72, 25.75], [1.09, 5.56, 25.75], [5.92, 0.0, 25.75], [2.4, 3.65, 27.06], [4.51, 5.42, 27.06], [4.58, 1.89, 27.05], [6.98, 3.72, 28.01], [6.99, 7.22, 28.16], [2.36, 1.84, 29.18], [2.45, 5.4, 29.43], [4.59, 3.64, 29.18], [0.91, 0.04, 30.67], [5.96, 5.46, 30.55], [6.16, 1.94, 30.36], [3.67, 3.27, 31.6], [2.8, 5.77, 48.32], [6.3, 0.11, 48.32], [5.13, 5.31, 48.92], [1.63, 0.57, 48.92], [2.48, 1.76, 46.88], [5.98, 4.11, 46.88], [5.08, 1.72, 46.81], [1.57, 4.15, 46.8], [2.48, 5.38, 44.75], [5.99, 0.49, 44.75], [5.06, 5.38, 44.82], [1.55, 0.49, 44.81], [2.46, 1.73, 42.78], [5.96, 4.14, 42.78], [5.03, 1.76, 42.78], [1.52, 4.12, 42.78], [2.46, 5.37, 40.76], [5.96, 0.5, 40.76], [5.03, 5.4, 40.76], [1.52, 0.48, 40.76], [2.46, 1.73, 38.74], [5.96, 4.14, 38.74], [5.03, 1.76, 38.74], [1.52, 4.12, 38.74], [2.43, 5.39, 36.73], [5.97, 0.48, 36.78], [5.0, 5.4, 36.77], [1.53, 0.51, 36.66], [2.46, 1.79, 34.71], [5.92, 4.07, 34.84], [5.11, 1.66, 34.68], [1.45, 4.2, 34.67], [1.78, 5.62, 32.6], [6.16, 0.31, 32.81], [4.6, 5.26, 32.99], [2.47, 1.12, 32.28]], "relaxed_positions_A": [[6.76, 3.64, 7.08], [2.44, 1.85, 8.23], [2.44, 5.42, 8.23], [4.46, 3.64, 8.35], [1.14, 7.28, 9.64], [5.97, 5.62, 9.35], [5.97, 1.66, 9.35], [3.54, 7.28, 10.66], [3.5, 3.64, 10.69], [1.05, 1.76, 11.72], [1.06, 5.52, 11.72], [5.92, 0.0, 11.76], [2.41, 3.64, 13.06], [4.59, 5.36, 13.06], [4.59, 1.92, 13.06], [0.0, 3.64, 14.15], [0.0, 0.0, 14.15], [2.42, 1.92, 15.24], [2.42, 5.36, 15.24], [4.6, 3.64, 15.24], [1.09, 0.0, 16.56], [5.92, 5.56, 16.57], [5.92, 1.72, 16.57], [3.5, 0.0, 17.65], [3.5, 3.64, 17.65], [1.09, 1.72, 18.74], [1.09, 5.56, 18.74], [5.92, 0.0, 18.75], [2.41, 3.64, 20.07], [4.59, 5.36, 20.07], [4.59, 1.92, 20.07], [0.0, 3.64, 21.16], [0.0, 0.0, 21.16], [2.42, 1.92, 22.25], [2.42, 5.36, 22.25], [4.6, 3.64, 22.25], [1.09, 0.0, 23.57], [5.92, 5.56, 23.57], [5.92, 1.72, 23.57], [3.5, 0.0, 24.66], [3.5, 3.64, 24.66], [1.09, 1.72, 25.75], [1.09, 5.56, 25.75], [5.92, 0.0, 25.75], [2.4, 3.66, 27.07], [4.5, 5.41, 27.05], [4.57, 1.9, 27.06], [6.97, 3.72, 28.0], [6.99, 7.21, 28.17], [2.33, 1.84, 29.13], [2.44, 5.4, 29.42], [4.57, 3.63, 29.19], [0.89, 0.05, 30.7], [5.92, 5.46, 30.57], [6.16, 1.96, 30.4], [3.53, 3.25, 31.58], [2.84, 5.72, 48.35], [6.35, 0.06, 48.35], [5.17, 5.26, 48.95], [1.67, 0.52, 48.95], [2.52, 1.72, 46.91], [6.03, 4.07, 46.91], [5.12, 1.68, 46.83], [1.62, 4.11, 46.83], [2.53, 5.34, 44.78], [6.03, 0.44, 44.78], [5.1, 5.34, 44.85], [1.6, 0.44, 44.84], [2.5, 1.69, 42.81], [6.0, 4.1, 42.81], [5.07, 1.71, 42.81], [1.57, 4.07, 42.81], [2.5, 5.32, 40.79], [6.0, 0.46, 40.79], [5.07, 5.35, 40.79], [1.57, 0.43, 40.79], [2.5, 1.69, 38.77], [6.0, 4.1, 38.77], [5.07, 1.71, 38.77], [1.57, 4.07, 38.77], [2.46, 5.34, 36.72], [6.01, 0.42, 36.79], [5.03, 5.35, 36.81], [1.57, 0.46, 36.7], [2.48, 1.72, 34.69], [5.94, 4.04, 34.83], [5.12, 1.63, 34.76], [1.47, 4.13, 34.7], [1.72, 5.53, 32.55], [6.07, 0.31, 32.81], [4.63, 5.2, 33.0], [2.62, 0.93, 32.3]], "largest_force_eV_per_A": 0.036}, "notes_on_the_results": {"warnings": ["The slab of RuIn₃ carries a field, by which its levels are put 0.31 eV lower at the interface than in its middle. The values are less sure for that.", "Alone, the slab of RuIn₃ has states deep in its gap, as a face that isn't fully reconstructed does. Its bare levels, the dipole and the work may therefore be far from a real surface's, and so may the line-up where the crystals hardly bond.", "In r²SCAN's narrower gaps the two crystals' bands overlap, so charge that passes between them may make the offsets too small.", "The joined cell has rearranged, moving an atom of S in CdS by 1.2 Å, and another search could end elsewhere."]}, "run_times": ["structure search with the learned potential PET-MAD and D3 (92 atoms): 349 s on 16 vCPUs (AMD EPYC).", "r²SCAN+rVV10 potentials and edges of a bulk crystal in our DFT code, 2 runs (4 to 16 atoms): 5 to 7 s each on 16 vCPUs (AMD EPYC, Intel Xeon).", "HSE06 band edges of a bulk crystal in our DFT code (16 atoms): 5 s on 60 vCPUs (AMD EPYC).", "HSE06 band edges of a bulk crystal in our DFT code (4 atoms): 23 s on 16 vCPUs (Intel Xeon).", "r²SCAN+rVV10 relaxation of a slab in our DFT code, 3 runs (36 to 92 atoms): 19 to 252 s each on 16 vCPUs (Intel Xeon).", "r²SCAN+rVV10 single point of a slab in our DFT code, 3 runs (36 to 92 atoms): 46 to 273 s each on 16 vCPUs (Intel Xeon)."]}